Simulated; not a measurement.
{"reaction": "CoH(PF3)4 + NH2 → Co(PF3)4 + NH3", "what": "Abstraction in the gas: NH2 takes H from Co.", "about": "One reaction of two uncharged molecules in the gas. The first is a precursor for atomic layer or chemical vapour deposition, a fragment of one or the product of its earlier exchanges, and the other a co-reactant, etchant, by-product or radical that it may meet. Such reactions run where doses overlap, and are only analogues of those on a surface. The reaction was listed by rule, so the same pair may react faster in another way, and its molecules may never have been made. Each is taken as a monomer, though some, such as BH3 and many of Al's, dimerise. Formulas show which atoms are joined, and no multiple bonds.", "method": {"program": "PySCF 2.15.1, in Gaussian basis sets with density fitting. Elements beyond Kr have scalar-relativistic core potentials, and lighter ones no relativity.", "search": "The learned potential OrbMol-v2 searched each molecule's shapes, conformers and spins. It sought the path from random guesses with the bonds half made, and by drawing the free molecules together, and followed each saddle down on both sides. Isomers of one complex are taken to interconvert freely.", "structures": "The lowest few forms of each molecule and the lowest path's saddles were relaxed in ωB97X-D3(BJ), in def2-TZVP with def2-SVP on C and H. So were that path's intermediates, and the reactants' complex and the deepest one where the potential binds them by over 34 kJ/mol, in one whole spin. That functional also gave the harmonic vibrations (by finite differences), the dipoles, the Mayer bond orders and the Hirshfeld charges, whose free atoms are spherical, spin-restricted Hartree–Fock ones.", "energies": "Single points on those structures in def2-TZVPD, with no counterpoise correction. ωB97M-V is the main method, and each molecule has the spin that is lowest in it. Open shells are unrestricted, and so is a singlet saddle, pair's complex or molecule with a partly filled d shell, where ωB97X-D3(BJ) finds that lower. Those states were tested for stability only in that functional, from which the others start. The d⁰ molecules of Cr, Ru and Os were tested too, unless a doubt says otherwise, but are taken as open shells only where all four functionals prefer that by 8 kJ/mol or more, since exact exchange favours it. Other singlet molecules are restricted and untested. r²SCAN has no exact exchange, and usually puts barriers too low. Spin–orbit coupling is left out, but for the levels of free O, OH and halogen atoms, which are from separate first-order PBE0 runs in our DFT code.", "thermal_terms": "Ideal gases at 1 bar, of rigid rotors with unscaled harmonic vibrations, each in one conformer. The entropy of modes under about 100 cm⁻¹ is damped by Grimme's formula. All the methods share these terms.", "rates": "Transition-state theory from the free reactants over each saddle, with Eckart's tunnelling. That is in series with their meeting, as hard spheres 5 Å across, and with the products' parting, by detailed balance with such a meeting (or for a single product, with its falling apart at kT/h). They're forward rates, in the limit of high pressure, with any complex in a steady state. An error of 10 kJ/mol changes one eightfold at 300 °C. The shared entropies' error can be tenfold too, and isn't in the spread."}, "known_errors": ["Against measurements on small molecules, ωB97M-V missed three of our five marks. Its reaction enthalpies are off by 7 kJ/mol on average (8%) in 27 cases with no transition metal, which passed, and by 20 (24%) in 14 with one, which missed. Its 16 rates of abstraction are off threefold on average, which passed. Its 12 other rates are off twentyfold, and their changes between like cases by 106%, which missed. The worst are its only two of transition metals: Ti(NMe2)4 with NH3 is ten million times too slow, for no known reason, and Fe(CO)4 with H2, which changes spin, 20,000 times too fast. Its 20 activation energies are off by 7 kJ/mol (42%), which missed. In that order CCSD(T), which lacks that Ti case, is off by 6%, 16%, elevenfold, eightfold and 21%. Four more cases have no calculated rate. Nearly all the rates are of silanes and germanes, and none is of Mo, W, Ru, Rh or Ir, nor of an exchange between centres, a silylation, an addition to an oxo or a transfer of O.", "In 47 random cases with a rate, most of them small, a separate search from other random starts gave one over ten times higher in 1 (2%), by 300,000 times, and over ten times lower in 2.", "DFT refines only the potential's lowest saddle for a stage, unless that fails. "], "molecules": {"CoH(PF3)4": {"spin": "singlet", "reacting_bonds": ["Co–H 1.48 Å, order 0.64"], "charges_e": ["Co -0.29"], "dipole_D": 0.28, "symmetry_number": 3}, "NH2": {"spin": "doublet", "dipole_D": 1.95, "symmetry_number": 2}, "Co(PF3)4": {"spin": "doublet", "charges_e": ["Co -0.24"], "dipole_D": 0.35, "symmetry_number": 3}, "NH3": {"spin": "singlet", "reacting_bonds": ["N–H 1.01 Å, order 1.00"], "charges_e": ["N -0.33"], "dipole_D": 1.7, "symmetry_number": 3}}, "reaction_enthalpy_at_298_K_kJ_mol": {"ωB97M-V": -166.3, "PW6B95-D3(BJ)": -172.6, "PBE0-D3(BJ)": -162.1, "r²SCAN-D4": -132.3, "range": "40.3 kJ/mol, 25% of their mean size", "signs": "agree"}, "of_which_zero_point_kJ_mol": 15.9, "reaction_entropy_at_298_K_J_mol_K": 20.2, "ωB97M-V_reaction_free_energy_at_1_bar_kJ_mol": {"100 °C": -173.6, "200 °C": -175.1, "300 °C": -176.5, "400 °C": -177.8}, "paths": [{"whole_spin": "doublet", "tries": 88, "path": "The lowest found. A lower one may exist.", "stages": [{"saddle_between": "the reactants' complex and the products' complex, by descents in DFT", "imaginary_mode_cm-1": "122i", "enthalpy_over_the_free_reactants_at_298_K_kJ_mol": {"ωB97M-V": -9.2, "PW6B95-D3(BJ)": -12.2, "PBE0-D3(BJ)": -15.8, "r²SCAN-D4": -18.4, "range": "9.2 kJ/mol, 66% of their mean size", "signs": "agree"}, "of_which_zero_point_kJ_mol": 4.9, "entropy_at_298_K_J_mol_K": -130.2, "parting": ["Co–H 1.50 Å, order 0.56"], "forming": ["N–H 1.85 Å, order 0.13"], "charge_on_the_first_reactants_atoms_e": -0.02, "spin_on_them": 0.14, "structure_Å": "Co 0.00 0.00 0.00; F 1.79 -2.51 0.45; P 1.60 -1.21 -0.39; F 1.70 -1.86 -1.81; F 3.07 -0.67 -0.30; F -0.86 -1.78 2.41; P -1.15 -0.46 1.63; F -2.68 -0.68 1.40; F -1.25 0.50 2.86; F -2.53 0.72 -1.67; P -0.97 0.80 -1.61; F -0.70 0.19 -3.03; F -0.82 2.31 -1.99; F 0.13 2.90 1.15; P 0.97 1.67 0.70; F 1.88 1.54 1.96; F 1.98 2.41 -0.23; H -0.67 -1.26 -0.45; N -1.66 -2.60 -1.27; H -2.56 -2.11 -1.27; H -1.31 -2.46 -2.22"}], "lowest_complexes_found": [{"what": "the products' complex", "enthalpy_over_the_free_reactants_at_298_K_kJ_mol": {"ωB97M-V": -206.8, "PW6B95-D3(BJ)": -214.6, "PBE0-D3(BJ)": -201.7, "r²SCAN-D4": -176.1, "range": "38.5 kJ/mol, 19% of their mean size", "signs": "agree"}, "entropy_at_298_K_J_mol_K": -106.7, "parting": ["Co–H 3.12 Å, order 0.00"], "forming": ["N–H 1.01 Å, order 0.97"], "other_bonds_between_the_two": ["Co–N 2.60 Å, order 0.18"], "charge_on_the_first_reactants_atoms_e": -0.03, "spin_on_them": 0.92}, {"what": "the reactants' complex", "enthalpy_over_the_free_reactants_at_298_K_kJ_mol": {"ωB97M-V": -15.9, "PW6B95-D3(BJ)": -16.2, "PBE0-D3(BJ)": -13.4, "r²SCAN-D4": -14.4, "range": "2.8 kJ/mol, 19% of their mean size", "signs": "agree"}, "entropy_at_298_K_J_mol_K": -102.0, "parting": ["Co–H 1.48 Å, order 0.65"], "forming": ["N–H 4.36 Å, order 0.00"], "charge_on_the_first_reactants_atoms_e": -0.05, "spin_on_them": 0.02}]}], "rates": {"°C": [100, 200, 300, 400], "log10_rate_constant_cm3_per_molecule_and_s": {"ωB97M-V": [-12.0, -12.2, -12.2, -12.3], "PW6B95-D3(BJ)": [-11.6, -11.8, -12.0, -12.0], "PBE0-D3(BJ)": [-11.1, -11.4, -11.6, -11.8], "r²SCAN-D4": [-10.7, -11.2, -11.4, -11.6], "range": [1.3, 1.0, 0.8, 0.7]}, "ωB97M-V_log10_chance_per_collision": [-2.8, -3.0, -3.1, -3.2], "ωB97M-V_limited_at_300_°C_by": "a saddle", "ωB97M-V_tunnelling_factor_at_the_highest_saddle": [1.0, 1.0, 1.0, 1.0]}, "doubts": ["Some of these results are doubtful; see the notes after them."], "notes_on_the_results": {"doubts": ["Its highest saddle lies below the free reactants in electronic energy, where transition-state theory overstates the rate."]}, "run_times": ["search over shapes, conformers and spins, with the learned potential OrbMol-v2, 4 runs (3 to 18 atoms): 9 to 55 s each on 4 vCPUs (AMD EPYC).", "ωB97X-D3(BJ) relaxations and vibrations, and single points in four functionals, in PySCF, 2 runs (17 to 18 atoms): 4,835 to 12,081 s each on 32 vCPUs (AMD EPYC).", "ωB97X-D3(BJ) relaxations and vibrations, and single points in four functionals, in PySCF, 2 runs (3 to 4 atoms): 12 to 16 s each on 4 vCPUs (AMD EPYC).", "search for a reaction's path, with the learned potential OrbMol-v2 (21 atoms): 475 s on 16 vCPUs (AMD EPYC).", "ωB97X-D3(BJ) single points along a path, and a saddle search from its top, in PySCF (21 atoms): 54,975 s on 32 vCPUs (Intel Xeon).", "ωB97X-D3(BJ) relaxation of a complex, its vibrations, and single points in four functionals, in PySCF, 2 runs (21 atoms): 14,515 to 17,166 s each on 32 vCPUs (AMD EPYC)."]}